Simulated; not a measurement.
{"property": "local vibrational modes of a defect", "host": "4H-SiC", "formula": "SiC", "defect": "Ga on a site of Si paired with P on a site of C", "symbol": "Ga_Si–P_C", "charge": "0", "space_group_of_the_host": "P6_3mc", "series": ["Local modes of P on a site of C paired with another defect, in 4H-SiC", "Local modes of Ga_Si–P_C in 4H-SiC, by charge", "Local modes of Ga_Si–P_C(0) across hosts"], "method": "Every value is calculated by DFT, and not measured, in the plane-wave PAW program VASP 6.6.1, and is in the meta-GGA r²SCAN unless it's under another method's name. The cell has 96 sites, on the lattice of r²SCAN in our DFT code, with one mean-value k-point, a cutoff of 500 eV and the PAW files C_GW_new, Ga_d_GW, P_GW and Si. Each run began with a rough one in PBEsol. The form and spin that it starts from were the lowest at this charge in HSE06, in a search of many sites, shapes and spins in our DFT code, on an earlier build, in which this charge is stable for some Fermi levels. That leaves out states whose carrier spreads into the host's bands. Such a search misses a lower form in about 4% of cases. r²SCAN relaxed that start, and moved the light atom (P#1) by ±0.02 Å along three axes. The other force constants began as the perfect supercell's in r²SCAN, with guessed springs for new bonds. Those that a local mode needs were then calculated, by further moves along it, until at least 95% of it lay along calculated moves. That analysis is by our own code. To compare methods, the screened hybrid HSE06 and the GGAs PBEsol and RPBE were each set to relax the defect in that cell, and to move it there along the highest of those modes, up to three (only the highest of a degenerate set), allowing for a small change in their shape. All keep that one lattice. Each method's own would change its values. There is no dispersion term, spin–orbit coupling, temperature or zero-point expansion of the lattice.", "lab_check": "For modes of heavier atoms, r²SCAN passed a check against 45 measured lines in semiconductors, with none in an oxide. It found no mode for one. Its harmonic values of the rest were 2.0% off on average and 9% at worst, and its changes between defects in one host were 8% off, with the right sign in 269 of the 270 that were over 3%. HSE06 was about 2% off, and PBEsol and RPBE 3 to 4% too low. Over both H and heavier atoms, 45 isotope shifts were 4.6% off. Most of the measured lines were read in abstracts, reviews and tables, and no mode in a gap of the host's bands was among them.", "known_error": "In 95 defects in oxides, nitrides and other crystals with wide gaps, a cell of about twice this size changed local modes by 0.5% on average and 2.6% at most, but for one that relaxed otherwise. A 2×2×2 k-mesh changed those of about 120 defects by 0.2% on average and 3% at most. Harder PAW files at 950 eV changed 115 defects' modes by 0.5% on average and 7% at most. Moving every atom changed three defects' by at most 0.2%. A mode near a band's edge can count as local in one cell and not in another, and one can be missed if it's weakly localised, above all in a gap, or if it lies mostly on a displaced neighbour. Under 1,000 cm⁻¹ HSE06's values, which come from its forces, are now and then rough. ", "definitions": "A local mode here lies outside the perfect crystal's phonon bands (over 1% above their top, or in a gap and 2.5% clear of them), and has at least 30% of its kinetic energy on the light atoms and their neighbours. The defect's other atoms may have modes of their own, which are given apart, and only where they were calculated and lie over 2% above the bands. The point group is that of the atoms within about 3 Å of the defect, to 0.05 Å. Modes that it makes degenerate are given as one, at their mean, since the cell's shape and its k-points can split them, and can lower the point group too. Wavenumbers are harmonic unless they're called anharmonic, and are for each element's commonest isotope. Whether a mode shows in infrared absorption or Raman scattering isn't calculated. A light atom's force constants and own wavenumbers are with every other atom held, along its three principal axes, and aren't lines of a spectrum. Its quartiles are those of the wavenumbers among which its kinetic energy along that axis is shared once all atoms move. Inside the host's bands these are rough, since they rest mostly on the perfect crystal's force constants, and are no sharp lines. A small v is a vacancy.", "structure_in_r²SCAN": {"shape": "One P lies on a 4-fold site of C, with 3 Si at 2.12 to 2.13 Å and 1 Ga at 2.20 Å. One Ga lies on a 4-fold site of Si, with 3 C at 1.96 to 1.97 Å and 1 P at 2.20 Å. Those two atoms are 2.20 Å apart.", "point_group": "Cs", "atoms_Å": {"P#1": "0.000 0.000 0.000", "Si#2": "1.728 0.989 0.732", "Si#3": "-1.730 0.989 0.732", "Si#4": "0.002 -0.012 -2.125", "Ga#5": "-0.001 -2.062 0.756"}, "largest_force_left_eV/Å": 0.005}, "electrons_in_r²SCAN": {"net_spin_μB": 0, "least_gap_within_one_spin_at_the_k_point_eV": 2.93, "energies_of_other_net_spins_above_it_unrelaxed_eV": {"2 μB": 2.94}}, "top_of_the_host's_phonon_bands_in_r²SCAN": "956 cm⁻¹, from the force constants of a perfect cell of 160 sites. Those lack the long-range field of the longest longitudinal optical waves, which may lie higher, or in a gap. Without that field a gap among the optical bands can also close, and a mode in it then isn't listed.", "local_modes": [{"r²SCAN_wavenumber_cm⁻¹": 644, "degeneracy": 1, "lies": "in the gap between the host's phonon bands, from 627 to 740 cm⁻¹", "shares_of_its_kinetic_energy": {"P#1": 0.39, "Si#2": 0.21, "Si#4": 0.18, "Si#3": 0.03}, "moves_for_a_longest_of_1": {"P#1": "0.31 0.37 0.87", "Si#2": "-0.61 -0.36 -0.32", "Si#3": "0.20 -0.14 -0.16", "Si#4": "-0.03 0.03 -0.72"}, "changes_of_bonds_with_those_moves": {"P#1–Si#2": -1.5, "P#1–Si#3": -0.5, "P#1–Si#4": 1.6}, "direction_of_P#1's_move": "29° from the c axis", "by_method_cm⁻¹": {"r²SCAN": 644, "HSE06": 645, "PBEsol": 627, "RPBE": 633}, "methods'_range_as_%_of_their_mean": 2.9}], "light_atoms_in_r²SCAN": [{"atom": "P#1", "neighbours_Å": {"Si#2": 2.122, "Si#3": 2.123, "Si#4": 2.125, "Ga#5": 2.196}, "principal_axes": [{"axis": "-0.08 -0.26 -0.96", "force_constant_eV/Å²": 28.1, "own_wavenumber_cm⁻¹": 496, "quartiles_cm⁻¹": [230, 530, 640]}, {"axis": "-1.00 0.00 0.09", "force_constant_eV/Å²": 27.3, "own_wavenumber_cm⁻¹": 490, "quartiles_cm⁻¹": [250, 440, 640]}, {"axis": "0.02 -0.97 0.26", "force_constant_eV/Å²": 24.8, "own_wavenumber_cm⁻¹": 467, "quartiles_cm⁻¹": [350, 470, 550]}]}], "bonds_by_method_Å": {"mean from P#1 to Si#2, Si#3 and Si#4": {"r²SCAN": 2.123, "HSE06": 2.126, "PBEsol": 2.131, "RPBE": 2.128}}, "host_crystal": {"primitive_cell_Å": ["3.0779 0.0000 0.0000", "-1.5390 2.6655 0.0000", "0.0000 0.0000 10.0772"], "supercell_matrices": {"96 sites": [[4, 2, 0], [-2, 2, 0], [1, 2, 1]]}}, "run_times": ["r²SCAN relaxation, force constants and local modes, in VASP, in the small cell (96 atoms): 1,648 s on 16 vCPUs (AMD EPYC).", "HSE06 relaxation and displacements, in VASP, in the small cell (96 atoms): 871 s on 32 vCPUs (AMD EPYC).", "PBEsol relaxation and displacements, in VASP, in the small cell (96 atoms): 199 s on 16 vCPUs (Intel Xeon).", "RPBE relaxation and displacements, in VASP, in the small cell (96 atoms): 346 s on 16 vCPUs (AMD EPYC).", "r²SCAN single point at another spin, in VASP, in the small cell (96 atoms): 190 s on 16 vCPUs (AMD EPYC)."]}